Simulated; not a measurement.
{"formula": "Bi6MgNb3O18", "space_group": "P1", "property": "surface energy and band edges", "of": {"face": "(1 1 -3)", "terminations": ["half a plane of O, with O at 0.43 Å beneath it as cut", "half a plane of O, with O at 0.23 Å beneath it as cut"]}, "method": {"name": "r²SCAN on a slab, with HSE06 for the band edges that are marked so", "program": "dft", "known_error": "We haven't tested such a face's values against measurement."}, "notes": ["The slab was started in the crystal's magnetic order, and no other was tried at the face.", "The surface stress is rough: in our test on one face of a metal, it went from 0.8 to 1.9 N/m with the mesh and the thickness.", "The cut leaves half of one plane on each side, and a face that ends in a whole plane can have very different values.", "The slab's two sides differ, so its energy and stress are their means, and any pair of numbers is in the order of the terminations.", "The slab's atoms weren't shaken in DFT, so any distortion that orders the orbitals at the face may have been missed. In our tests with a U on six faces whose ions have a choice of orbitals, shaking lowered two surface energies, by 12 and 23%.", "The slab is bare and stoichiometric. A learned potential (PET-OMat) chose its cut and starting positions, from which r²SCAN relaxed it, with its middle held. A reconstruction may have been missed.", "The remaining notes are on the crystal's structure and ground state.", "r²SCAN can choose the wrong magnetic order, or give one to a crystal that really has none."], "caution": "Some of these results are doubtful; see the notes after them.", "structure": {"cell": {"a": 5.419, "b": 5.507, "c": 13.266, "alpha": 90.53, "beta": 101.63, "gamma": 89.78}, "sites": [["Bi", "1a", 0, 0, 0], ["Bi", "1a", 0.0309, 0.5197, 0.196], ["Bi", "1a", 0.2471, 0.5107, 0.623], ["Bi", "1a", 0.4319, 0.4578, 0.9973], ["Bi", "1a", 0.5773, 0.9964, 0.1995], ["Bi", "1a", 0.7494, 0.0205, 0.6192], ["Mg", "1a", 0.332, 0.072, 0.7781], ["Nb", "1a", 0.1611, 0.0618, 0.434], ["Nb", "1a", 0.6564, 0.5651, 0.4313], ["Nb", "1a", 0.8243, 0.5766, 0.7821], ["O", "1a", 0.0106, 0.3143, 0.7251], ["O", "1a", 0.0915, 0.7856, 0.7218], ["O", "1a", 0.2338, 0.2763, 0.103], ["O", "1a", 0.2595, 0.7697, 0.1037], ["O", "1a", 0.3262, 0.0966, 0.9266], ["O", "1a", 0.3262, 0.1236, 0.6029], ["O", "1a", 0.3715, 0.3675, 0.4244], ["O", "1a", 0.4616, 0.8784, 0.4325], ["O", "1a", 0.5168, 0.4064, 0.7727], ["O", "1a", 0.6661, 0.8966, 0.7709], ["O", "1a", 0.6373, 0.6094, 0.6006], ["O", "1a", 0.6685, 0.5882, 0.2958], ["O", "1a", 0.7396, 0.2764, 0.1077], ["O", "1a", 0.7705, 0.7749, 0.1086], ["O", "1a", 0.9125, 0.3148, 0.479], ["O", "1a", 0.977, 0.8007, 0.4851], ["O", "1a", 0.968, 0.5688, 0.9189], ["O", "1a", 1.0097, 0.055, 0.2988]], "relaxed_in": "r²SCAN", "starting_structure": "a guess, made by putting other elements into another crystal's structure, and relaxing or resizing it with learned potentials", "slab": {"atoms": 168, "thickness_A": 18.7, "surface_cell": {"a": 7.71, "b": 16.28, "gamma": 96.6}}}, "values": {"mean_surface_energy_J_per_m2": 0.71, "ionisation_energy_eV": null, "electron_affinity_eV": null, "mean_tensile_surface_stress_averaged_over_directions_N_per_m": 0.3, "outer_atoms_move_out_from_slab_middle_A": [{"O": -0.3}, {"O": -0.61}]}, "ground_state": {"method": "r²SCAN", "program": "dft", "energy_above_hull_meV_per_atom": 24, "magnetic_order": "ferromagnetic", "kind_of_order_is_decided_in_this_method": false}, "notes_on_the_results": {"notes": ["Once relaxed, the slab seems to have an electric field inside, which tilts its levels from one face to the other. So its levels are unreliable, and aren't given as values.", "Relaxing forms new Mg–O bonds of 2.18 Å in place of severed ones.", "It moves O atoms by up to 1.4 Å, so the values are of a face that has rearranged, and may no longer end as it was cut.", "The surface energy isn't converged with thickness, or else the two slabs' spins or orbitals are in different states: a thinner slab gives 0.78 J/m².", "The slab has next to no gap. That may be because its faces have states of their own or charge passes between them, but also because its d or f electrons have filled other orbitals than in the crystal, so all its values are doubtful.", "The surface stress isn't converged with thickness: a thinner slab gives 0.6 N/m.", "The cut breaks 8.0 Bi–O (2.18 to 2.60 Å), 3.2 Nb–O (1.96 to 2.28 Å) and 1.6 Mg–O (2.11 to 2.34 Å) bonds per nm², besides 2.4 Bi–O (2.76 to 2.95 Å) contacts, for the two new faces together.", "The values leave out spin–orbit coupling, which takes the crystal's gap from 0.28 to 0.36 eV, and can move both band edges.", "Another cut of this face, which the learned potential puts about as low or lower, wasn't calculated to the end or failed a check.", "The remaining notes are on the crystal's structure and ground state.", "The magnetic order is undecided, since the lowest states are too close to rank with confidence.", "In r²SCAN, a gap as narrow as this crystal's is often half the real one, or less."]}, "run_times": {"this_property": ["The learned potential PET-OMat, first guess at the structure, which DFT may not use (28 atoms): 7 s on 4 vCPUs (AMD EPYC).", "The learned potential PET-OMat, screening and relaxations of candidate slabs, 5 runs: from 2.0 min (at most 96 atoms, 1 face) to 6.6 min (at most 200 atoms, 5 faces) on 16 vCPUs (AMD EPYC), summing to 19 min.", "r²SCAN single point, 33 runs (spin-polarised): from 35 s (28 atoms, 16 k-points, cell with vacuum) to 23 min (112 atoms, 32 k-points, cell with vacuum) on 16 vCPUs, summing to 4.4 h.", "r²SCAN single point, 3 runs (168 atoms, 32 k-points, spin-polarised, cell with vacuum): 24 to 39 min each on 32 vCPUs (Intel Xeon), summing to 94 min.", "r²SCAN relaxation in a fixed cell, 12 runs (spin-polarised, cell with vacuum): from 82 s (28 atoms, 20 k-points, 7 steps) to 41 min (112 atoms, 15 k-points, 17 steps) on 16 vCPUs, summing to 2.2 h.", "r²SCAN relaxation in a fixed cell (168 atoms, 15 k-points, spin-polarised, cell with vacuum, 19 steps): 45 min on 32 vCPUs (Intel Xeon).", "HSE06 single point with band energies (28 atoms, 24 k-points, bands at 4 k-points, spin-polarised): 2.6 min on 16 vCPUs (Intel Xeon).", "PBEsol+U single point (28 atoms, 9 k-points, spin-polarised): 26 s on 4 vCPUs (AMD EPYC).", "HSE06 single point, 4 runs (spin-polarised): from 93 s (28 atoms, 24 k-points) to 20 min (56 atoms, 8 k-points, cell with vacuum) on 16 vCPUs, summing to 41 min.", "HSE06 single point (112 atoms, 6 k-points, spin-polarised, cell with vacuum): 31 min on 32 vCPUs (Intel Xeon).", "r²SCAN single point with band energies, 3 runs (spin-polarised): from 10 s (28 atoms, 24 k-points, bands at 1 k-point) to 21 min (84 atoms, 50 k-points, bands at 22 k-points, cell with vacuum) on 16 vCPUs, summing to 22 min.", "r²SCAN single point with band energies (168 atoms, 32 k-points, bands at 17 k-points, spin-polarised, cell with vacuum): 25 min on 32 vCPUs (Intel Xeon).", "Together these used 233 vCPU-hours.", "These runs were for 8 cuts of its faces together."]}}